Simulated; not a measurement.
{"formula": "Mg3MnSe4", "space_group": "Pmn2_1", "property": "effective masses", "method": {"name": "r²SCAN+rVV10 without spin–orbit coupling or phonons, as the bare bands' conductivity masses, averaged over each edge's carriers at 300 K", "program": "The DFT code and BoltzTraP2 26.3.1", "known_error": "We have no test on magnets, whose masses depend strongly on the functional."}, "notes": ["A carrier's mass is the harmonic mean over directions.", "The distance to the next band is the least at one k-point, among the states within 0.1 eV of the edge.", "The masses are averaged over magnetic domains.", "The moments are held in their order, which a real crystal may have lost at 300 K. Another order, even of nearly the same energy, can halve or double a heavy mass.", "The remaining notes are on the crystal's structure and ground state.", "Without a U, the gap in r²SCAN+rVV10 of a compound with moments on an open d shell can be several times too narrow.", "r²SCAN+rVV10 can choose the wrong magnetic order, or give one to a crystal that really has none."], "values": {"electron_mass_mₑ": 0.28, "electron_masses_by_direction_mₑ": {"along c": 0.25, "along b": 0.3, "along a": 0.31}, "electron_density_of_states_mass_mₑ": 0.27, "effective_density_of_conduction_states_at_300_K_per_cm3": 3.5e+18, "distance_to_the_next_conduction_band_of_its_spin_eV": 0.23, "hole_mass_mₑ": 2.9, "hole_masses_by_direction_mₑ": {"along b": 2.0, "along c": 2.9, "along a": 4.7}, "hole_density_of_states_mass_mₑ": 3.6, "effective_density_of_valence_states_at_300_K_per_cm3": 1.7e+20, "distance_to_the_next_valence_band_of_its_spin_eV": 0.0}, "structure": {"cell": {"a": 8.386, "b": 7.261, "c": 6.782}, "sites": [["Mg", "2a", 0, 0.1652, 0], ["Mg", "4b", 0.2504, 0.6671, -0.0004], ["Mn", "2a", 0, 0.8327, 0.4993], ["Se", "2a", 0, 0.1633, 0.6207], ["Se", "2a", 0, 0.8322, 0.1249], ["Se", "4b", 0.2483, 0.6678, 0.6204]], "relaxed_in": "r²SCAN+rVV10", "starting_structure": "a guess, made by putting other elements into another crystal's structure, and relaxing or resizing it with learned potentials"}, "ground_state": {"method": "r²SCAN+rVV10", "program": "dft", "energy_above_hull_meV_per_atom": 29, "magnetic_order": "antiferromagnetic"}, "notes_on_the_results": {"notes": ["The magnetic cell is twice as large as the crystal's primitive cell. That folds the bands, so the next band can be the same one, brought from another wavevector."]}, "run_times": {"this_property": ["r²SCAN+rVV10 single point with band energies, 6 runs (32 atoms, 54 k-points, spin-polarised): from 2.1 min (bands at 25 k-points) to 10 min (bands at 320 k-points) on 16 vCPUs (AMD EPYC), summing to 39 min.", "BoltzTraP2, band interpolation and Boltzmann transport (32 atoms, 24 bands, 492 irreducible k-points): 24 s on 4 vCPUs (AMD EPYC).", "Together these used 10 vCPU-hours."]}}